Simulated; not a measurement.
{"material": "P4₂/n Nb₃Si(100) on Pbcm TlF(100)", "family": "metals on semiconductors and insulators", "design": {"substrate": "TlF", "film": "Nb3Si", "fit": 1}, "method": "One abrupt interface between two stoichiometric slabs in vacuum, at 0 K, with the film strained to the substrate. Indices are on the axes of each space group's standard setting. Each crystal was relaxed beforehand in r²SCAN+rVV10 in VASP. The learned potential PET-MAD ranked its faces and endings, and with D3 chose the arrangement, and but for magnetic metals and some other magnets set the film's thinning and inner displacements and each slab's far face, which DFT holds as they are. r²SCAN+rVV10 in our DFT code (PAW, 480 eV, dipole correction) relaxed up to 6 Å on each side of the interface, and the same atoms of each slab alone, for up to three pairs of endings. The values are those of the pair with the highest work of separation less the cost of its two cuts, which is the potential's less what the bare slabs gain in DFT. Band edges are those of the unstrained bulk crystals in HSE06, plus any spin–orbit shift from r²SCAN in VASP, lined up by the atoms' potentials in each slab's middle, and followed to the interface along any field there.", "check_against_measurements": {"summary": "The barriers were compared with published measurements on 249 pairs, whatever face was measured and with a pair's two barriers related by its measured gap, and were 0.45 eV off for electrons and 0.53 for holes (root mean square), with the largest misses on wide gaps. Their differences between two substrates under one metal beat predicting none, though for electrons only narrowly without the gaps of over 5 eV, but those between two metals on one substrate didn't: they were 0.44 eV off against 0.38, though 70% of those measured at 0.2 eV or more had the right sign. The works were compared with those of 62 pairs, mostly from liquid drops on ceramics or glass and then raised by 28% (the median by which the solid metals' calculated surface energies exceed their liquids' measured surface tensions), and were 0.76 J/m² too high on average, most of all on nitrides, SiC and diamond, and their differences were worse than predicting none (1.04 against 0.54 J/m²). The dipole is unchecked. Where two metals' barriers were calculated to differ by 0.65 eV or more, the measured difference was typically a third of that, so a ranking of metals is the calculation's, and may not hold in real contacts. The 25 electron barriers that were calculated at 0.6 eV or less, with 1.5 eV or more for holes, were 0.5 eV too low on average. About a fifth of the library was added after this comparison: most of its magnets, ordered alloys and semimetals, every crystal of over 24 atoms, and those with Pr, Nd or a noble gas. Eleven electron barriers with those metals, seven of them Cr's, were then 0.77 eV off, or 0.43 without Cr on BN, which was 2.2 eV too low. Three more were stopped unfinished.", "properties": {"electron barrier": {"bar": "missed, with an error in a change of substrate of 0.63 eV, against a bar of 0.40 and 1.31 for predicting no change", "least_change_taken_as_resolved": "0.65 eV"}, "hole barrier": {"bar": "missed, with an error in a change of substrate of 0.80 eV, against a bar of 0.40 and 1.71 for predicting no change", "least_change_taken_as_resolved": "0.8 eV"}}, "failed": {"a barrier's change between two metals on one substrate": "an error of 0.44 eV, against a bar of 0.40 and 0.38 for predicting no change", "work of separation": "an error in a change of 1.04 J/m², against a bar of 0.45 and 0.54 for predicting no change"}}, "known_limit": "Against measurements of liquid metals on crystals with a gap, this method's works of separation did worse than predicting no change. They are those of ideal, clean faces, and can be many times the measured ones, above all on diamond, SiC and nitrides.", "warnings": ["Only those faces of Nb₃Si that have small cells were tried, so it may have one of lower energy.", "Nothing tests how far the two crystals would react in time, or whether this interface could be grown. Other faces, endings or oxygen contents can give very different values."], "caution": "Some of these results are doubtful; see the notes after them.", "substrate": {"formula": "TlF", "space_group": "Pbcm", "lattice_lengths_A": [6.046, 5.356, 5.044], "face": "(100)", "cells_in_the_ending": 1, "outer_planes_before_relaxing": "Tl₂, F₂ at 0.8 Å, F₂ at 2.4 Å", "on_the_relaxed_bare_face": "each element's outermost atom lies at a depth of 0.0 Å for Tl and 0.8 Å for F", "hse06_gap_eV": 3.49, "r2scan_rvv10_gap_without_spin_orbit_coupling_eV": 3.12, "spin_orbit_coupling_included": true, "bare_ionisation_energy_eV": 6.1, "bare_electron_affinity_eV": 2.6}, "film": {"formula": "Nb3Si", "space_group": "P4_2/n", "lattice_lengths_A": [10.206, 10.206, 5.192], "face": "(100)", "cells_in_the_ending": 1, "outer_planes_before_relaxing": "Nb₂, NbSi at 0.8 Å, NbSi at 1.2 Å, Nb₂ at 1.9 Å", "on_the_relaxed_bare_face": "each element's outermost atom lies at a depth of 0.0 Å for Nb and 0.2 Å for Si", "note": "The lattice lengths are the unstrained crystal's, and the bare levels the strained film's.", "bare_work_function_eV": 3.67}, "fit": "1 cell of Nb₃Si(100) on 2 of TlF(100), with [001] along [010], in 54.0 Å² and 96 atoms; the film is strained by +3.1% and −1.2% in the plane and −0.6% along its normal", "values": {"electron_barrier_eV": 0.75, "hole_barrier_eV": 2.74, "work_of_separation_J_per_m2": 1.31, "shortest_distance_across_A": 2.14, "interface_dipole_eV": 0.31}, "standard_errors": {}, "definitions": {"electron_barrier_eV": "The substrate's conduction edge less the Fermi level.", "hole_barrier_eV": "The Fermi level less the substrate's valence edge.", "work_of_separation_J_per_m2": "The energy to part the interface into two relaxed slabs, with the film still strained.", "shortest_distance_across_A": "The shortest distance between an atom of the substrate and one of the film.", "interface_dipole_eV": "How far joining raises the film's levels against the substrate's, from where a common vacuum level puts them."}, "search": ["the learned potential PET-MAD, with D3's dispersion, relaxed 30 placings of 3 pairs of endings, and has a work of separation of 1.37 J/m² for this one", "TlF ends, before relaxing and in one cell of its face, in Tl₂, F₂ at 0.8 Å, F₂ at 2.4 Å", "Nb₃Si ends, before relaxing and in one cell of its face, in Nb₂, NbSi at 0.8 Å, NbSi at 1.2 Å, Nb₂ at 1.9 Å"], "other_endings": ["in the same DFT with Nb₃Si ending in Nb, Nb₂Si at 0.6 Å, Nb₂Si at 1.5 Å, Nb at 2.1 Å, which ranks 0.05 J/m² behind: electron barrier 0.77 eV, hole barrier 2.73 eV, dipole +0.58 eV and work of separation 1.27 J/m², with a bare work function of 3.94 eV for Nb₃Si and Nb–F nearest across (its joined cell's furthest atom, of F, moved 2.29 Å; less sure, for a rearranged joined cell and the start of a reaction or of mixing)", "in the same DFT with Nb₃Si ending in NbSi, Nb at 0.6 Å, Nb₂ at 1.2 Å, NbSi at 1.9 Å (the cut goes through a plane of Nb₂Si, and leaves it partly filled, with NbSi), which ranks 0.56 J/m² behind: electron barrier 0.67 eV, hole barrier 2.82 eV, dipole +1.03 eV and work of separation 0.92 J/m², with a bare work function of 4.30 eV for Nb₃Si and Nb–F nearest across (its joined cell's furthest atom, of Tl, moved 0.84 Å; less sure, for the start of a reaction or of mixing)"], "bonding": "shortest distance across 2.14 Å (Nb–F, the film's atom first); contacts within 1.17 times their covalent radii and 0.7 Å of both atoms' shortest: Nb–F 7.4 per nm² at 2.14–2.20 Å, Si–Tl 3.7 per nm² at 2.91 Å, Nb–Tl 9.3 per nm² at 2.98–3.40 Å", "structure": {"cell_A": [[0.0, 5.356, 0.0], [-10.088, 0.0, 0.0], [0.0, 0.0, 46.08]], "symbols": "Tl Tl F F F F Tl Tl Tl Tl F F F F Tl Tl Tl Tl F F F F Tl Tl Tl Tl F F F F Tl Tl Tl Tl F F F F Tl Tl Tl Tl F F F F Tl Tl Nb Nb Si Nb Nb Si Nb Nb Nb Nb Si Nb Nb Si Nb Nb Nb Nb Si Nb Nb Si Nb Nb Nb Nb Si Nb Nb Si Nb Nb Nb Nb Si Nb Nb Si Nb Nb Nb Nb Si Nb Nb Si Nb Nb", "substrate_atoms": 48, "positions_from_the_learned_potential_A": [[-3.78, 2.63, 6.85], [-1.26, 0.07, 6.84], [-3.78, 5.04, 7.6], [-1.26, 3.02, 7.6], [-1.26, 0.34, 9.26], [-3.79, 2.35, 9.27], [-1.26, 2.74, 10.02], [-3.78, 5.29, 10.02], [-3.78, 2.61, 12.94], [-1.26, 0.07, 12.94], [-3.78, 5.02, 13.69], [-1.26, 3.01, 13.69], [-1.26, 0.34, 15.36], [-3.78, 2.34, 15.36], [-1.26, 2.75, 16.11], [-3.78, 5.29, 16.11], [-3.91, 2.9, 19.29], [-1.06, 0.18, 18.81], [-3.52, 0.49, 19.82], [-1.39, 3.59, 20.27], [-0.37, 1.11, 20.99], [-4.05, 3.41, 23.55], [-0.41, 2.81, 22.59], [-2.45, 5.34, 22.01], [-8.82, 2.63, 6.85], [-6.3, 0.07, 6.84], [-8.82, 5.04, 7.6], [-6.3, 3.02, 7.6], [-6.31, 0.34, 9.26], [-8.83, 2.35, 9.27], [-6.31, 2.74, 10.02], [-8.83, 5.29, 10.02], [-8.83, 2.61, 12.94], [-6.3, 0.07, 12.94], [-8.83, 5.02, 13.69], [-6.3, 3.01, 13.69], [-6.3, 0.34, 15.36], [-8.83, 2.34, 15.36], [-6.3, 2.75, 16.11], [-8.83, 5.29, 16.11], [-8.96, 2.78, 19.12], [-6.67, 0.04, 20.85], [-8.34, 5.33, 19.14], [-5.66, 2.87, 21.06], [-4.49, 0.76, 23.6], [-8.45, 3.28, 21.41], [-6.78, 2.71, 23.15], [-8.76, 0.21, 23.87], [-3.97, 0.51, 39.24], [-1.4, 4.49, 38.55], [-3.89, 3.19, 39.02], [-6.66, 1.87, 38.57], [-5.91, 4.58, 37.97], [-9.27, 3.0, 38.19], [-1.91, 1.82, 37.79], [-9.13, 0.36, 37.48], [-4.82, 1.91, 36.77], [-3.13, 4.54, 36.69], [-6.99, 0.63, 36.15], [-7.58, 3.26, 36.1], [-0.41, 3.14, 35.79], [-1.01, 0.47, 35.72], [-5.04, 4.62, 35.01], [-3.09, 1.9, 34.87], [-8.88, 0.27, 34.43], [-6.16, 1.83, 33.97], [-8.75, 2.92, 33.81], [-2.07, 4.5, 33.72], [-0.87, 1.65, 32.99], [-4.28, 3.24, 32.91], [-6.88, 4.33, 32.74], [-4.18, 0.53, 32.32], [-9.89, 4.23, 31.81], [-8.05, 1.55, 31.68], [-1.93, 0.24, 31.12], [-2.51, 2.95, 31.0], [-5.48, 2.94, 30.64], [-6.07, 0.23, 30.52], [-10.03, 1.56, 29.93], [-8.21, 4.23, 29.8], [-3.81, 0.56, 29.35], [-1.1, 4.34, 28.9], [-3.68, 3.28, 28.78], [-7.18, 1.65, 28.66], [-5.94, 4.49, 27.94], [-9.36, 2.91, 27.76], [-1.82, 1.85, 27.66], [-9.27, 0.24, 27.14], [-4.84, 1.92, 26.89], [-3.0, 4.61, 26.68], [-6.95, 0.64, 26.08], [-7.49, 3.28, 26.0], [-0.57, 3.14, 25.52], [-1.12, 0.51, 25.37], [-4.95, 4.62, 25.05], [-3.21, 2.01, 24.92]], "relaxed_positions_A": [[-3.78, 2.63, 6.85], [-1.26, 0.07, 6.84], [-3.78, 5.04, 7.6], [-1.26, 3.02, 7.6], [-1.26, 0.34, 9.26], [-3.79, 2.35, 9.27], [-1.26, 2.74, 10.02], [-3.78, 5.29, 10.02], [-3.78, 2.61, 12.94], [-1.26, 0.07, 12.94], [-3.78, 5.02, 13.69], [-1.26, 3.01, 13.69], [-1.26, 0.34, 15.36], [-3.78, 2.34, 15.36], [-1.26, 2.75, 16.11], [-3.78, 5.29, 16.11], [-3.94, 2.89, 19.35], [-1.09, 0.13, 18.8], [-3.44, 0.52, 19.82], [-1.42, 3.53, 20.28], [-0.27, 1.06, 20.92], [-4.03, 3.44, 23.5], [-0.39, 2.73, 22.54], [-2.42, 5.33, 22.01], [-8.82, 2.63, 6.85], [-6.3, 0.07, 6.84], [-8.82, 5.04, 7.6], [-6.3, 3.02, 7.6], [-6.31, 0.34, 9.26], [-8.83, 2.35, 9.27], [-6.31, 2.74, 10.02], [-8.83, 5.29, 10.02], [-8.83, 2.61, 12.94], [-6.3, 0.07, 12.94], [-8.83, 5.02, 13.69], [-6.3, 3.01, 13.69], [-6.3, 0.34, 15.36], [-8.83, 2.34, 15.36], [-6.3, 2.75, 16.11], [-8.83, 5.29, 16.11], [-8.96, 2.7, 19.09], [-6.79, -0.02, 20.87], [-8.32, 5.17, 19.05], [-5.67, 2.88, 21.1], [-4.47, 0.81, 23.57], [-8.44, 3.29, 21.36], [-6.76, 2.65, 23.18], [-8.77, 0.14, 23.87], [-3.96, 0.53, 39.24], [-1.4, 4.51, 38.55], [-3.88, 3.21, 39.02], [-6.65, 1.89, 38.57], [-5.9, 4.6, 37.97], [-9.26, 3.02, 38.19], [-1.9, 1.84, 37.79], [-9.13, 0.38, 37.48], [-4.81, 1.93, 36.77], [-3.12, 4.56, 36.69], [-6.99, 0.65, 36.15], [-7.58, 3.28, 36.11], [-0.4, 3.16, 35.79], [-1.0, 0.49, 35.72], [-5.03, 4.64, 35.01], [-3.09, 1.92, 34.87], [-8.87, 0.29, 34.43], [-6.15, 1.85, 33.98], [-8.74, 2.94, 33.81], [-2.07, 4.52, 33.72], [-0.86, 1.67, 33.0], [-4.28, 3.26, 32.91], [-6.87, 4.35, 32.75], [-4.17, 0.55, 32.32], [-9.89, 4.24, 31.81], [-8.05, 1.57, 31.68], [-1.92, 0.26, 31.12], [-2.51, 2.97, 31.0], [-5.48, 2.96, 30.64], [-6.06, 0.25, 30.53], [-10.03, 1.58, 29.93], [-8.2, 4.25, 29.78], [-3.79, 0.59, 29.34], [-1.08, 4.37, 28.9], [-3.68, 3.3, 28.78], [-7.18, 1.66, 28.64], [-5.92, 4.52, 27.94], [-9.36, 2.91, 27.76], [-1.82, 1.88, 27.63], [-9.25, 0.26, 27.15], [-4.84, 1.95, 26.88], [-3.01, 4.66, 26.68], [-6.93, 0.65, 26.06], [-7.5, 3.31, 26.0], [-0.55, 3.18, 25.51], [-1.13, 0.54, 25.39], [-4.93, 4.64, 25.03], [-3.24, 2.04, 24.91]], "largest_force_eV_per_A": 0.048}, "notes_on_the_results": {"warnings": ["The joined cell has rearranged, moving an atom of F in TlF by 2.9 Å, and another search could end elsewhere.", "The crystals have begun to react or mix, and the values include that. These atoms have lost at least half of their shortest bonds to their own crystal, and are bonded to the other: 2 F of TlF (from Tl to Nb) and 1 Tl of TlF (from F to Si)."]}, "run_times": ["structure search with the learned potential PET-MAD and D3 (96 atoms): 340 s on 16 vCPUs (AMD EPYC).", "r²SCAN+rVV10 potentials and edges of a bulk crystal in our DFT code (8 atoms): 4 s on 16 vCPUs (AMD EPYC).", "HSE06 band edges of a bulk crystal in our DFT code (8 atoms): 8 s on 16 vCPUs (AMD EPYC).", "r²SCAN+rVV10 relaxation of a slab in our DFT code, 7 runs (48 to 96 atoms): 19 to 1,071 s each on 16 vCPUs (AMD EPYC).", "r²SCAN+rVV10 single point of a slab in our DFT code, 7 runs (48 to 96 atoms): 38 to 216 s each on 16 vCPUs (AMD EPYC, Intel Xeon)."]}